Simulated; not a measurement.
{"series": "Thermal ALD from Ir(CH2CHCHCH2)Cp and O3", "what_changes": "the film or its face", "about": "These values are gathered from the members' own records, and the series may have further members that aren't given here. A pair of members is compared in the methods that have both. The methods disagree on it if two put it in opposite orders, each by more than any stated margin, and it's otherwise too close to tell if one is within that margin. Signs are counted likewise. A percentage is null where the mean size is within the margin. Agreement between methods doesn't show that they're right.", "quantities": [{"quantity": "the lowest temperature at which the film grows, limited or not, in K", "methods_and_checks": ["Our own mean-field simulations of thermal ALD on one face of the film, every 25 °C from 50 to 650 °C, with rate constants from plane-wave DFT: rev-vdW-DF2's structures and vibrations, and each functional's single points. Doses are 10 Pa of the precursor for 2 s and 100 Pa of each co-reactant for 10 s. optB88-vdW is close kin to rev-vdW-DF2, and RPBE has no dispersion, which can give a molecule a false barrier to landing. The model has only the film's own surface and buries free carbon only where a quantity says so, so it can miss the decomposition that ends a real window. It assumes that by-products never return, so that an uphill cycle can run, that a dose of Si or B limits itself, and that just one layer of a compound film can react in a cycle, and mixes freely. It also assumes that H and a co-reactant's own species don't crowd the precursor's, though in DFT's layers they do. Many windows rest on that, so a note gives rev-vdW-DF2's value with shared crowding where it differs. Each cycle has its own list of steps, whose choice can change a carbon-bearing precursor's growth hundreds of times, and decide whether there is any. A full layer can jam, since a step's products need their whole size in it, which can give a false lack of growth. Growth can be very sensitive to those sizes: making one residue 7% smaller cut one cycle's a hundredfold, and giving fragments that differ only in H their own sizes, in place of one, moved some onsets by over 200 K, in several functionals alike. Growth counts as the film's where it's near its composition, the precursor doesn't go on depositing with its residues, and no one foreign solid stays favoured, with over one atom a nm² of its foreign elements on the face, through all the doses (in unlimited growth, the precursor's) of the last cycle, or of most of the last ones where they swing. One usually is after some dose, so a real film may be impure. Growth doesn't count as self-limited where a longer dose of the precursor, or of a co-reactant with Al or Zn, was found to raise the deposit steeply, to several layers. All four functionals put every checked deposition from a halide, a carbonyl or RuO4 too far uphill, by about half of its enthalpy's mean size, so a lack of growth, or etching, may be false even where they agree. This model missed our pass mark against published processes (70% of each outcome right, and temperatures within 50 K, better than guessing their median and 75% in order). So did an earlier version, whose cases guided its changes. It ran at its own doses, on flat faces, and is fitted to no case, but wasn't built blind to any. Growth counted, self-limited or not, at any temperature that the paper tried, unless one foreign solid stayed favoured. The figures are rev-vdW-DF2's. Its new cases are too few for a pass. Of 6 processes that grew the metal, it grew it in 3, but all of those are just old cases with one more dose. In 6 that grew an oxide or a nitride, it grew no metal, but nothing else either. For 7 precursors, its temperatures of decomposition were a mean 219 K from the published ones (42% of the absolute temperature; +162 K with its sign), or 120 K (23%; +40 K) if their carbon can become graphite, against 85 K for guessing their median. Many of the published ones are only upper bounds, and one is disputed. On the old cases, which are no test of the changes, it grew the metal in 19 of the 24 that did (RPBE in 4, and rev-vdW-DF2 in 2 if every adsorbate crowds every other), and wrongly in 3 of the 11 that didn't. It was off by 78 K (16%; +58 K) in 18 lowest reported temperatures of growth, against 47 K for guessing, and by 267 K (50%; +255 K) in 8 of decomposition, or 126 K (24%; +37 K) with graphite, against 86 K. Temperatures outside 50 to 650 °C count as those ends, and without graphite 9 of the 15 precursors didn't decompose below 650 °C. Most of the processes that grew the metal burn the ligands of Ru, Rh or Ir, and none confirms the model's growth from a chloride, or of a silicide or an aluminide. The model also missed our pass mark on published processes for Co, Cu, Ni, Pt, W and four nitrides, with no silicide or aluminide among them. They were listed beforehand, but the model was then changed after runs on closely related cycles, and a few weren't calculated. In rev-vdW-DF2 it grew the metal in 13 of 15 that did (7 if every adsorbate crowds every other, and 4 in RPBE), though two of those were only a Cu precursor's own decomposition. The count stayed at 13 until more of nitrogen's steps were added, which made it 14, but that came after these results had been seen, so the gain is no test. It grew the metal in just 2 of 12 more that had been set aside as poorer tests. It grew a conducting nitride in 2 of 10 that did, and only from 450 °C. Of 28 that gave an oxide, another nitride or nothing, it wrongly grew the conductor in 11 (4 with that crowding), and nothing in 14. With O₂ or O₃ as the only co-reactant, all 12 processes of Co, Cu, Ni and W really gave oxides, but it gave the metal in 7. It was off by a mean 122 K (23% of the absolute temperature; +89 K with its sign) in 11 lowest reported temperatures of growth, most of all on the nitrides, against 79 K for guessing their median. In 11 temperatures of decomposition, many only bounds and none on Cu or Ni, it was off by 264 K (51%; +264 K), or 135 K (26%; +84 K) with graphite, against 66 K. Those figures count as 650 °C the 2 that didn't grow below that, and the 7 that didn't decompose (1 with graphite)."], "members": [{"member": "Ir(100)", "note": "None up to 923 K in RPBE. Perhaps lower in rev-vdW-DF2. With shared crowding, 548 K. The cycles already deposit from 323 K in optB88-vdW (solid IrO2), and only the favouring of that solid keeps this from counting. How much of it would form wasn't calculated. At 250 °C rev-vdW-DF2 favours solid C after Ir(CH2CHCHCH2)Cp, by 0.91 eV an atom; and IrO2 after O3, by 0.47 eV an atom. The model keeps such atoms on top, for another dose to remove, so a real film may be less pure, or that solid. Its outcome depends on steps whose tops weren't found. The precursor's carbon has no sink in the model's main runs, so any that stays shuts the face, and limits the growth by assumption. A lack of deposition by the precursor alone, or a window's upper end, is therefore no sign that it's stable. In the other limit, if its carbon can also become graphite with no barrier, which may be too easy, the precursor alone first goes on depositing at 225 °C in rev-vdW-DF2. Only bare C atoms and chains become graphite, so any other fragments can jam the face, and delay that by over 100 K. IrO2 or IrO3 leaves as fast as its vapour pressure in the model allows at 325 to 650 °C in rev-vdW-DF2; 500 to 650 °C in r²SCAN+rVV10; 350 to 650 °C in optB88-vdW. That rate is an upper bound, and the pressure can be several powers of ten off, so any etching, onset or end of growth there is unsure. At 50 °C in optB88-vdW the cycles don't settle, but swing, and their mean is given. Such swings need the model's uniform layer, and may not be real. Up to 400 °C the film is etched as IrO3 in only some functionals (400 °C in rev-vdW-DF2; 50 to 400 °C in RPBE), so that may be their error. At 50 °C that gas's vapour pressure is about 1e-21 Pa in rev-vdW-DF2, 1e-30 Pa in r²SCAN+rVV10, 1e-22 Pa in optB88-vdW and 1e2 Pa in RPBE.", "rev-vdW-DF2": 323.0, "r²SCAN+rVV10": 348.0, "optB88-vdW": 373.0}, {"member": "Ir(111)", "note": "None up to 923 K in RPBE. With shared crowding, none. At 350 °C rev-vdW-DF2 favours solid C after Ir(CH2CHCHCH2)Cp, by 1.20 eV an atom; and IrO2 after O3, by 0.95 eV an atom. The model keeps such atoms on top, for another dose to remove, so a real film may be less pure, or that solid. The precursor's carbon has no sink in the model's main runs, so any that stays shuts the face, and limits the growth by assumption. A lack of deposition by the precursor alone, or a window's upper end, is therefore no sign that it's stable. In the other limit, if its carbon can also become graphite with no barrier, which may be too easy, the precursor alone first goes on depositing at 475 °C in rev-vdW-DF2. Only bare C atoms and chains become graphite, so any other fragments can jam the face, and delay that by over 100 K. IrO2 or IrO3 leaves as fast as its vapour pressure in the model allows at 325 to 350 and 425 to 650 °C in rev-vdW-DF2; 500 to 650 °C in r²SCAN+rVV10; 325 to 650 °C in optB88-vdW. That rate is an upper bound, and the pressure can be several powers of ten off, so any etching, onset or end of growth there is unsure. Up to 400 °C the film is etched as IrO3 in only some functionals (50 to 400 °C in RPBE), so that may be their error. At 50 °C that gas's vapour pressure is about 1e-21 Pa in rev-vdW-DF2, 1e-30 Pa in r²SCAN+rVV10, 1e-22 Pa in optB88-vdW and 1e2 Pa in RPBE. Near or below the simulated amounts of O*, DFT's layers rebuild the face or react, so their saturation is unsure, and a real face may go on reacting.", "rev-vdW-DF2": 573.0, "optB88-vdW": 573.0}, {"member": "Ir(211)", "note": "None up to 923 K in RPBE. With shared crowding, none. At 325 °C rev-vdW-DF2 favours solid C after Ir(CH2CHCHCH2)Cp, by 0.89 eV an atom; and IrO2 after O3, by 1.00 eV an atom. The model keeps such atoms on top, for another dose to remove, so a real film may be less pure, or that solid. In the model all sites are alike, and each fragment and top has the best place that was found, so on this face every site can act as the step's edge, and the terraces have no paths of their own. As the precursor lands, a ligand already lets go of much of its hold on the metal, so its binding includes that, and its first barriers aren't those of the whole molecule. Whether a search finds such a form is partly chance, and can make similar precursors' binding differ by over 2 eV. The precursor's carbon has no sink in the model's main runs, so any that stays shuts the face, and limits the growth by assumption. A lack of deposition by the precursor alone, or a window's upper end, is therefore no sign that it's stable. In the other limit, if its carbon can also become graphite with no barrier, which may be too easy, the precursor alone first goes on depositing at 375 °C in rev-vdW-DF2. Only bare C atoms and chains become graphite, so any other fragments can jam the face, and delay that by over 100 K. IrO2 or IrO3 leaves as fast as its vapour pressure in the model allows at 325 and 400 to 650 °C in rev-vdW-DF2; 500 to 650 °C in r²SCAN+rVV10; 325 to 650 °C in optB88-vdW; 75 °C in RPBE. That rate is an upper bound, and the pressure can be several powers of ten off, so any etching, onset or end of growth there is unsure. Up to 400 °C the film is etched as IrO3 in only some functionals (400 °C in rev-vdW-DF2; 50 to 400 °C in RPBE), so that may be their error. At 50 °C that gas's vapour pressure is about 1e-21 Pa in rev-vdW-DF2, 1e-30 Pa in r²SCAN+rVV10, 1e-22 Pa in optB88-vdW and 1e2 Pa in RPBE. In rev-vdW-DF2 at 50 to 100 and 150 to 475 °C the cycles leave over 1.5 units of adsorbed oxide on each nm². It's crowded by its footprint, a rough rule on which the growth can depend strongly. Near or below the simulated amounts of O*, DFT's layers rebuild the face or react, so their saturation is unsure, and a real face may go on reacting.", "rev-vdW-DF2": 548.0, "optB88-vdW": 473.0}]}, {"quantity": "the lowest temperature at which the precursor by itself goes on depositing its metal, or a carbide, nitride, oxide or phosphide of it, in K", "methods_and_checks": ["Our own mean-field simulations of thermal ALD on one face of the film, every 25 °C from 50 to 650 °C, with rate constants from plane-wave DFT: rev-vdW-DF2's structures and vibrations, and each functional's single points. Doses are 10 Pa of the precursor for 2 s and 100 Pa of each co-reactant for 10 s. optB88-vdW is close kin to rev-vdW-DF2, and RPBE has no dispersion, which can give a molecule a false barrier to landing. The model has only the film's own surface and buries free carbon only where a quantity says so, so it can miss the decomposition that ends a real window. It assumes that by-products never return, so that an uphill cycle can run, that a dose of Si or B limits itself, and that just one layer of a compound film can react in a cycle, and mixes freely. It also assumes that H and a co-reactant's own species don't crowd the precursor's, though in DFT's layers they do. Many windows rest on that, so a note gives rev-vdW-DF2's value with shared crowding where it differs. Each cycle has its own list of steps, whose choice can change a carbon-bearing precursor's growth hundreds of times, and decide whether there is any. A full layer can jam, since a step's products need their whole size in it, which can give a false lack of growth. Growth can be very sensitive to those sizes: making one residue 7% smaller cut one cycle's a hundredfold, and giving fragments that differ only in H their own sizes, in place of one, moved some onsets by over 200 K, in several functionals alike. Growth counts as the film's where it's near its composition, the precursor doesn't go on depositing with its residues, and no one foreign solid stays favoured, with over one atom a nm² of its foreign elements on the face, through all the doses (in unlimited growth, the precursor's) of the last cycle, or of most of the last ones where they swing. One usually is after some dose, so a real film may be impure. Growth doesn't count as self-limited where a longer dose of the precursor, or of a co-reactant with Al or Zn, was found to raise the deposit steeply, to several layers. All four functionals put every checked deposition from a halide, a carbonyl or RuO4 too far uphill, by about half of its enthalpy's mean size, so a lack of growth, or etching, may be false even where they agree. This model missed our pass mark against published processes (70% of each outcome right, and temperatures within 50 K, better than guessing their median and 75% in order). So did an earlier version, whose cases guided its changes. It ran at its own doses, on flat faces, and is fitted to no case, but wasn't built blind to any. Growth counted, self-limited or not, at any temperature that the paper tried, unless one foreign solid stayed favoured. The figures are rev-vdW-DF2's. Its new cases are too few for a pass. Of 6 processes that grew the metal, it grew it in 3, but all of those are just old cases with one more dose. In 6 that grew an oxide or a nitride, it grew no metal, but nothing else either. For 7 precursors, its temperatures of decomposition were a mean 219 K from the published ones (42% of the absolute temperature; +162 K with its sign), or 120 K (23%; +40 K) if their carbon can become graphite, against 85 K for guessing their median. Many of the published ones are only upper bounds, and one is disputed. On the old cases, which are no test of the changes, it grew the metal in 19 of the 24 that did (RPBE in 4, and rev-vdW-DF2 in 2 if every adsorbate crowds every other), and wrongly in 3 of the 11 that didn't. It was off by 78 K (16%; +58 K) in 18 lowest reported temperatures of growth, against 47 K for guessing, and by 267 K (50%; +255 K) in 8 of decomposition, or 126 K (24%; +37 K) with graphite, against 86 K. Temperatures outside 50 to 650 °C count as those ends, and without graphite 9 of the 15 precursors didn't decompose below 650 °C. Most of the processes that grew the metal burn the ligands of Ru, Rh or Ir, and none confirms the model's growth from a chloride, or of a silicide or an aluminide. The model also missed our pass mark on published processes for Co, Cu, Ni, Pt, W and four nitrides, with no silicide or aluminide among them. They were listed beforehand, but the model was then changed after runs on closely related cycles, and a few weren't calculated. In rev-vdW-DF2 it grew the metal in 13 of 15 that did (7 if every adsorbate crowds every other, and 4 in RPBE), though two of those were only a Cu precursor's own decomposition. The count stayed at 13 until more of nitrogen's steps were added, which made it 14, but that came after these results had been seen, so the gain is no test. It grew the metal in just 2 of 12 more that had been set aside as poorer tests. It grew a conducting nitride in 2 of 10 that did, and only from 450 °C. Of 28 that gave an oxide, another nitride or nothing, it wrongly grew the conductor in 11 (4 with that crowding), and nothing in 14. With O₂ or O₃ as the only co-reactant, all 12 processes of Co, Cu, Ni and W really gave oxides, but it gave the metal in 7. It was off by a mean 122 K (23% of the absolute temperature; +89 K with its sign) in 11 lowest reported temperatures of growth, most of all on the nitrides, against 79 K for guessing their median. In 11 temperatures of decomposition, many only bounds and none on Cu or Ni, it was off by 264 K (51%; +264 K), or 135 K (26%; +84 K) with graphite, against 66 K. Those figures count as 650 °C the 2 that didn't grow below that, and the 7 that didn't decompose (1 with graphite)."], "members": [{"member": "Ir(100)", "note": "No temperature can be given in rev-vdW-DF2, r²SCAN+rVV10 and RPBE. With shared crowding, 798 K. Its outcome depends on steps whose tops weren't found. The precursor's carbon has no sink in the model's main runs, so any that stays shuts the face, and limits the growth by assumption. A lack of deposition by the precursor alone, or a window's upper end, is therefore no sign that it's stable. In the other limit, if its carbon can also become graphite with no barrier, which may be too easy, the precursor alone first goes on depositing at 225 °C in rev-vdW-DF2. Only bare C atoms and chains become graphite, so any other fragments can jam the face, and delay that by over 100 K.", "optB88-vdW": 698.0}, {"member": "Ir(111)", "note": "No temperature can be given in RPBE. With shared crowding, 773 K. The precursor's carbon has no sink in the model's main runs, so any that stays shuts the face, and limits the growth by assumption. A lack of deposition by the precursor alone, or a window's upper end, is therefore no sign that it's stable. In the other limit, if its carbon can also become graphite with no barrier, which may be too easy, the precursor alone first goes on depositing at 475 °C in rev-vdW-DF2. Only bare C atoms and chains become graphite, so any other fragments can jam the face, and delay that by over 100 K.", "rev-vdW-DF2": 848.0, "r²SCAN+rVV10": 873.0, "optB88-vdW": 848.0}, {"member": "Ir(211)", "note": "No temperature can be given in r²SCAN+rVV10 and RPBE. With shared crowding, none. In the model all sites are alike, and each fragment and top has the best place that was found, so on this face every site can act as the step's edge, and the terraces have no paths of their own. As the precursor lands, a ligand already lets go of much of its hold on the metal, so its binding includes that, and its first barriers aren't those of the whole molecule. Whether a search finds such a form is partly chance, and can make similar precursors' binding differ by over 2 eV. The precursor's carbon has no sink in the model's main runs, so any that stays shuts the face, and limits the growth by assumption. A lack of deposition by the precursor alone, or a window's upper end, is therefore no sign that it's stable. In the other limit, if its carbon can also become graphite with no barrier, which may be too easy, the precursor alone first goes on depositing at 375 °C in rev-vdW-DF2. Only bare C atoms and chains become graphite, so any other fragments can jam the face, and delay that by over 100 K.", "rev-vdW-DF2": 898.0, "optB88-vdW": 848.0}], "agreement": {"margin": 25.0, "all methods": {"on_each_member's_sign": {"agree": 2, "disagree": 0}, "on_each_pair's_order": {"agree": 0, "disagree": 0, "too_close_to_tell": 1}}, "rev-vdW-DF2 against optB88-vdW": {"on_each_member's_sign": {"agree": 2, "disagree": 0}, "on_each_pair's_order": {"agree": 0, "disagree": 0, "too_close_to_tell": 1}, "mean_difference": 25.0, "mean_absolute_difference_as_percent_of_the_mean_size": 2.9, "mean_absolute_difference_in_changes_between_members_as_percent_of_their_mean_size": null}}}, {"quantity": "the lowest temperature at which one dose of the precursor by itself leaves a C atom a nm² in broken ligands, in K", "methods_and_checks": ["Our own mean-field simulations of thermal ALD on one face of the film, every 25 °C from 50 to 650 °C, with rate constants from plane-wave DFT: rev-vdW-DF2's structures and vibrations, and each functional's single points. Doses are 10 Pa of the precursor for 2 s and 100 Pa of each co-reactant for 10 s. optB88-vdW is close kin to rev-vdW-DF2, and RPBE has no dispersion, which can give a molecule a false barrier to landing. The model has only the film's own surface and buries free carbon only where a quantity says so, so it can miss the decomposition that ends a real window. It assumes that by-products never return, so that an uphill cycle can run, that a dose of Si or B limits itself, and that just one layer of a compound film can react in a cycle, and mixes freely. It also assumes that H and a co-reactant's own species don't crowd the precursor's, though in DFT's layers they do. Many windows rest on that, so a note gives rev-vdW-DF2's value with shared crowding where it differs. Each cycle has its own list of steps, whose choice can change a carbon-bearing precursor's growth hundreds of times, and decide whether there is any. A full layer can jam, since a step's products need their whole size in it, which can give a false lack of growth. Growth can be very sensitive to those sizes: making one residue 7% smaller cut one cycle's a hundredfold, and giving fragments that differ only in H their own sizes, in place of one, moved some onsets by over 200 K, in several functionals alike. Growth counts as the film's where it's near its composition, the precursor doesn't go on depositing with its residues, and no one foreign solid stays favoured, with over one atom a nm² of its foreign elements on the face, through all the doses (in unlimited growth, the precursor's) of the last cycle, or of most of the last ones where they swing. One usually is after some dose, so a real film may be impure. Growth doesn't count as self-limited where a longer dose of the precursor, or of a co-reactant with Al or Zn, was found to raise the deposit steeply, to several layers. All four functionals put every checked deposition from a halide, a carbonyl or RuO4 too far uphill, by about half of its enthalpy's mean size, so a lack of growth, or etching, may be false even where they agree. This model missed our pass mark against published processes (70% of each outcome right, and temperatures within 50 K, better than guessing their median and 75% in order). So did an earlier version, whose cases guided its changes. It ran at its own doses, on flat faces, and is fitted to no case, but wasn't built blind to any. Growth counted, self-limited or not, at any temperature that the paper tried, unless one foreign solid stayed favoured. The figures are rev-vdW-DF2's. Its new cases are too few for a pass. Of 6 processes that grew the metal, it grew it in 3, but all of those are just old cases with one more dose. In 6 that grew an oxide or a nitride, it grew no metal, but nothing else either. For 7 precursors, its temperatures of decomposition were a mean 219 K from the published ones (42% of the absolute temperature; +162 K with its sign), or 120 K (23%; +40 K) if their carbon can become graphite, against 85 K for guessing their median. Many of the published ones are only upper bounds, and one is disputed. On the old cases, which are no test of the changes, it grew the metal in 19 of the 24 that did (RPBE in 4, and rev-vdW-DF2 in 2 if every adsorbate crowds every other), and wrongly in 3 of the 11 that didn't. It was off by 78 K (16%; +58 K) in 18 lowest reported temperatures of growth, against 47 K for guessing, and by 267 K (50%; +255 K) in 8 of decomposition, or 126 K (24%; +37 K) with graphite, against 86 K. Temperatures outside 50 to 650 °C count as those ends, and without graphite 9 of the 15 precursors didn't decompose below 650 °C. Most of the processes that grew the metal burn the ligands of Ru, Rh or Ir, and none confirms the model's growth from a chloride, or of a silicide or an aluminide. The model also missed our pass mark on published processes for Co, Cu, Ni, Pt, W and four nitrides, with no silicide or aluminide among them. They were listed beforehand, but the model was then changed after runs on closely related cycles, and a few weren't calculated. In rev-vdW-DF2 it grew the metal in 13 of 15 that did (7 if every adsorbate crowds every other, and 4 in RPBE), though two of those were only a Cu precursor's own decomposition. The count stayed at 13 until more of nitrogen's steps were added, which made it 14, but that came after these results had been seen, so the gain is no test. It grew the metal in just 2 of 12 more that had been set aside as poorer tests. It grew a conducting nitride in 2 of 10 that did, and only from 450 °C. Of 28 that gave an oxide, another nitride or nothing, it wrongly grew the conductor in 11 (4 with that crowding), and nothing in 14. With O₂ or O₃ as the only co-reactant, all 12 processes of Co, Cu, Ni and W really gave oxides, but it gave the metal in 7. It was off by a mean 122 K (23% of the absolute temperature; +89 K with its sign) in 11 lowest reported temperatures of growth, most of all on the nitrides, against 79 K for guessing their median. In 11 temperatures of decomposition, many only bounds and none on Cu or Ni, it was off by 264 K (51%; +264 K), or 135 K (26%; +84 K) with graphite, against 66 K. Those figures count as 650 °C the 2 that didn't grow below that, and the 7 that didn't decompose (1 with graphite)."], "members": [{"member": "Ir(100)", "note": "None up to 923 K in RPBE. Perhaps lower in rev-vdW-DF2, r²SCAN+rVV10 and optB88-vdW. Its outcome depends on steps whose tops weren't found. The precursor's carbon has no sink in the model's main runs, so any that stays shuts the face, and limits the growth by assumption. A lack of deposition by the precursor alone, or a window's upper end, is therefore no sign that it's stable. In the other limit, if its carbon can also become graphite with no barrier, which may be too easy, the precursor alone first goes on depositing at 225 °C in rev-vdW-DF2. Only bare C atoms and chains become graphite, so any other fragments can jam the face, and delay that by over 100 K.", "rev-vdW-DF2": 323.0, "r²SCAN+rVV10": 323.0, "optB88-vdW": 323.0}, {"member": "Ir(111)", "note": "None up to 923 K in RPBE. Perhaps lower in rev-vdW-DF2, r²SCAN+rVV10 and optB88-vdW. The precursor's carbon has no sink in the model's main runs, so any that stays shuts the face, and limits the growth by assumption. A lack of deposition by the precursor alone, or a window's upper end, is therefore no sign that it's stable. In the other limit, if its carbon can also become graphite with no barrier, which may be too easy, the precursor alone first goes on depositing at 475 °C in rev-vdW-DF2. Only bare C atoms and chains become graphite, so any other fragments can jam the face, and delay that by over 100 K.", "rev-vdW-DF2": 323.0, "r²SCAN+rVV10": 323.0, "optB88-vdW": 323.0}, {"member": "Ir(211)", "note": "Perhaps lower in rev-vdW-DF2, r²SCAN+rVV10, optB88-vdW and RPBE. In the model all sites are alike, and each fragment and top has the best place that was found, so on this face every site can act as the step's edge, and the terraces have no paths of their own. As the precursor lands, a ligand already lets go of much of its hold on the metal, so its binding includes that, and its first barriers aren't those of the whole molecule. Whether a search finds such a form is partly chance, and can make similar precursors' binding differ by over 2 eV. The precursor's carbon has no sink in the model's main runs, so any that stays shuts the face, and limits the growth by assumption. A lack of deposition by the precursor alone, or a window's upper end, is therefore no sign that it's stable. In the other limit, if its carbon can also become graphite with no barrier, which may be too easy, the precursor alone first goes on depositing at 375 °C in rev-vdW-DF2. Only bare C atoms and chains become graphite, so any other fragments can jam the face, and delay that by over 100 K.", "rev-vdW-DF2": 323.0, "r²SCAN+rVV10": 323.0, "optB88-vdW": 323.0, "RPBE": 323.0}], "agreement": {"margin": 25.0, "all methods but RPBE": {"on_each_member's_sign": {"agree": 3, "disagree": 0}, "on_each_pair's_order": {"agree": 0, "disagree": 0, "too_close_to_tell": 3}}, "all methods": {"on_each_member's_sign": {"agree": 3, "disagree": 0}, "on_each_pair's_order": {"agree": 0, "disagree": 0, "too_close_to_tell": 3}}, "r²SCAN+rVV10 against rev-vdW-DF2": {"on_each_member's_sign": {"agree": 3, "disagree": 0}, "on_each_pair's_order": {"agree": 0, "disagree": 0, "too_close_to_tell": 3}, "mean_difference": 0.0, "mean_absolute_difference_as_percent_of_the_mean_size": 0.0, "mean_absolute_difference_in_changes_between_members_as_percent_of_their_mean_size": null}, "optB88-vdW against rev-vdW-DF2": {"on_each_member's_sign": {"agree": 3, "disagree": 0}, "on_each_pair's_order": {"agree": 0, "disagree": 0, "too_close_to_tell": 3}, "mean_difference": 0.0, "mean_absolute_difference_as_percent_of_the_mean_size": 0.0, "mean_absolute_difference_in_changes_between_members_as_percent_of_their_mean_size": null}}}, {"quantity": "the lowest temperature at which the precursor by itself goes on depositing if its carbon can also become graphite with no barrier, in K", "methods_and_checks": ["Our own mean-field simulations of thermal ALD on one face of the film, every 25 °C from 50 to 650 °C, with rate constants from plane-wave DFT: rev-vdW-DF2's structures and vibrations, and each functional's single points. Doses are 10 Pa of the precursor for 2 s and 100 Pa of each co-reactant for 10 s. optB88-vdW is close kin to rev-vdW-DF2, and RPBE has no dispersion, which can give a molecule a false barrier to landing. The model has only the film's own surface and buries free carbon only where a quantity says so, so it can miss the decomposition that ends a real window. It assumes that by-products never return, so that an uphill cycle can run, that a dose of Si or B limits itself, and that just one layer of a compound film can react in a cycle, and mixes freely. It also assumes that H and a co-reactant's own species don't crowd the precursor's, though in DFT's layers they do. Many windows rest on that, so a note gives rev-vdW-DF2's value with shared crowding where it differs. Each cycle has its own list of steps, whose choice can change a carbon-bearing precursor's growth hundreds of times, and decide whether there is any. A full layer can jam, since a step's products need their whole size in it, which can give a false lack of growth. Growth can be very sensitive to those sizes: making one residue 7% smaller cut one cycle's a hundredfold, and giving fragments that differ only in H their own sizes, in place of one, moved some onsets by over 200 K, in several functionals alike. Growth counts as the film's where it's near its composition, the precursor doesn't go on depositing with its residues, and no one foreign solid stays favoured, with over one atom a nm² of its foreign elements on the face, through all the doses (in unlimited growth, the precursor's) of the last cycle, or of most of the last ones where they swing. One usually is after some dose, so a real film may be impure. Growth doesn't count as self-limited where a longer dose of the precursor, or of a co-reactant with Al or Zn, was found to raise the deposit steeply, to several layers. All four functionals put every checked deposition from a halide, a carbonyl or RuO4 too far uphill, by about half of its enthalpy's mean size, so a lack of growth, or etching, may be false even where they agree. This model missed our pass mark against published processes (70% of each outcome right, and temperatures within 50 K, better than guessing their median and 75% in order). So did an earlier version, whose cases guided its changes. It ran at its own doses, on flat faces, and is fitted to no case, but wasn't built blind to any. Growth counted, self-limited or not, at any temperature that the paper tried, unless one foreign solid stayed favoured. The figures are rev-vdW-DF2's. Its new cases are too few for a pass. Of 6 processes that grew the metal, it grew it in 3, but all of those are just old cases with one more dose. In 6 that grew an oxide or a nitride, it grew no metal, but nothing else either. For 7 precursors, its temperatures of decomposition were a mean 219 K from the published ones (42% of the absolute temperature; +162 K with its sign), or 120 K (23%; +40 K) if their carbon can become graphite, against 85 K for guessing their median. Many of the published ones are only upper bounds, and one is disputed. On the old cases, which are no test of the changes, it grew the metal in 19 of the 24 that did (RPBE in 4, and rev-vdW-DF2 in 2 if every adsorbate crowds every other), and wrongly in 3 of the 11 that didn't. It was off by 78 K (16%; +58 K) in 18 lowest reported temperatures of growth, against 47 K for guessing, and by 267 K (50%; +255 K) in 8 of decomposition, or 126 K (24%; +37 K) with graphite, against 86 K. Temperatures outside 50 to 650 °C count as those ends, and without graphite 9 of the 15 precursors didn't decompose below 650 °C. Most of the processes that grew the metal burn the ligands of Ru, Rh or Ir, and none confirms the model's growth from a chloride, or of a silicide or an aluminide. The model also missed our pass mark on published processes for Co, Cu, Ni, Pt, W and four nitrides, with no silicide or aluminide among them. They were listed beforehand, but the model was then changed after runs on closely related cycles, and a few weren't calculated. In rev-vdW-DF2 it grew the metal in 13 of 15 that did (7 if every adsorbate crowds every other, and 4 in RPBE), though two of those were only a Cu precursor's own decomposition. The count stayed at 13 until more of nitrogen's steps were added, which made it 14, but that came after these results had been seen, so the gain is no test. It grew the metal in just 2 of 12 more that had been set aside as poorer tests. It grew a conducting nitride in 2 of 10 that did, and only from 450 °C. Of 28 that gave an oxide, another nitride or nothing, it wrongly grew the conductor in 11 (4 with that crowding), and nothing in 14. With O₂ or O₃ as the only co-reactant, all 12 processes of Co, Cu, Ni and W really gave oxides, but it gave the metal in 7. It was off by a mean 122 K (23% of the absolute temperature; +89 K with its sign) in 11 lowest reported temperatures of growth, most of all on the nitrides, against 79 K for guessing their median. In 11 temperatures of decomposition, many only bounds and none on Cu or Ni, it was off by 264 K (51%; +264 K), or 135 K (26%; +84 K) with graphite, against 66 K. Those figures count as 650 °C the 2 that didn't grow below that, and the 7 that didn't decompose (1 with graphite)."], "members": [{"member": "Ir(100)", "note": "No temperature can be given in RPBE. With shared crowding, 523 K. Its outcome depends on steps whose tops weren't found. The precursor's carbon has no sink in the model's main runs, so any that stays shuts the face, and limits the growth by assumption. A lack of deposition by the precursor alone, or a window's upper end, is therefore no sign that it's stable. In the other limit, if its carbon can also become graphite with no barrier, which may be too easy, the precursor alone first goes on depositing at 225 °C in rev-vdW-DF2. Only bare C atoms and chains become graphite, so any other fragments can jam the face, and delay that by over 100 K.", "rev-vdW-DF2": 498.0, "optB88-vdW": 523.0}, {"member": "Ir(111)", "note": "No temperature can be given in RPBE. With shared crowding, 723 K. The precursor's carbon has no sink in the model's main runs, so any that stays shuts the face, and limits the growth by assumption. A lack of deposition by the precursor alone, or a window's upper end, is therefore no sign that it's stable. In the other limit, if its carbon can also become graphite with no barrier, which may be too easy, the precursor alone first goes on depositing at 475 °C in rev-vdW-DF2. Only bare C atoms and chains become graphite, so any other fragments can jam the face, and delay that by over 100 K.", "rev-vdW-DF2": 748.0, "r²SCAN+rVV10": 773.0, "optB88-vdW": 748.0}, {"member": "Ir(211)", "note": "In the model all sites are alike, and each fragment and top has the best place that was found, so on this face every site can act as the step's edge, and the terraces have no paths of their own. As the precursor lands, a ligand already lets go of much of its hold on the metal, so its binding includes that, and its first barriers aren't those of the whole molecule. Whether a search finds such a form is partly chance, and can make similar precursors' binding differ by over 2 eV. The precursor's carbon has no sink in the model's main runs, so any that stays shuts the face, and limits the growth by assumption. A lack of deposition by the precursor alone, or a window's upper end, is therefore no sign that it's stable. In the other limit, if its carbon can also become graphite with no barrier, which may be too easy, the precursor alone first goes on depositing at 375 °C in rev-vdW-DF2. Only bare C atoms and chains become graphite, so any other fragments can jam the face, and delay that by over 100 K.", "rev-vdW-DF2": 648.0, "r²SCAN+rVV10": 673.0, "optB88-vdW": 623.0, "RPBE": 548.0}]}, {"quantity": "the width of the film's window of self-limited growth up to 400 °C, in K (25 for each temperature in it)", "methods_and_checks": ["Our own mean-field simulations of thermal ALD on one face of the film, every 25 °C from 50 to 650 °C, with rate constants from plane-wave DFT: rev-vdW-DF2's structures and vibrations, and each functional's single points. Doses are 10 Pa of the precursor for 2 s and 100 Pa of each co-reactant for 10 s. optB88-vdW is close kin to rev-vdW-DF2, and RPBE has no dispersion, which can give a molecule a false barrier to landing. The model has only the film's own surface and buries free carbon only where a quantity says so, so it can miss the decomposition that ends a real window. It assumes that by-products never return, so that an uphill cycle can run, that a dose of Si or B limits itself, and that just one layer of a compound film can react in a cycle, and mixes freely. It also assumes that H and a co-reactant's own species don't crowd the precursor's, though in DFT's layers they do. Many windows rest on that, so a note gives rev-vdW-DF2's value with shared crowding where it differs. Each cycle has its own list of steps, whose choice can change a carbon-bearing precursor's growth hundreds of times, and decide whether there is any. A full layer can jam, since a step's products need their whole size in it, which can give a false lack of growth. Growth can be very sensitive to those sizes: making one residue 7% smaller cut one cycle's a hundredfold, and giving fragments that differ only in H their own sizes, in place of one, moved some onsets by over 200 K, in several functionals alike. Growth counts as the film's where it's near its composition, the precursor doesn't go on depositing with its residues, and no one foreign solid stays favoured, with over one atom a nm² of its foreign elements on the face, through all the doses (in unlimited growth, the precursor's) of the last cycle, or of most of the last ones where they swing. One usually is after some dose, so a real film may be impure. Growth doesn't count as self-limited where a longer dose of the precursor, or of a co-reactant with Al or Zn, was found to raise the deposit steeply, to several layers. All four functionals put every checked deposition from a halide, a carbonyl or RuO4 too far uphill, by about half of its enthalpy's mean size, so a lack of growth, or etching, may be false even where they agree. This model missed our pass mark against published processes (70% of each outcome right, and temperatures within 50 K, better than guessing their median and 75% in order). So did an earlier version, whose cases guided its changes. It ran at its own doses, on flat faces, and is fitted to no case, but wasn't built blind to any. Growth counted, self-limited or not, at any temperature that the paper tried, unless one foreign solid stayed favoured. The figures are rev-vdW-DF2's. Its new cases are too few for a pass. Of 6 processes that grew the metal, it grew it in 3, but all of those are just old cases with one more dose. In 6 that grew an oxide or a nitride, it grew no metal, but nothing else either. For 7 precursors, its temperatures of decomposition were a mean 219 K from the published ones (42% of the absolute temperature; +162 K with its sign), or 120 K (23%; +40 K) if their carbon can become graphite, against 85 K for guessing their median. Many of the published ones are only upper bounds, and one is disputed. On the old cases, which are no test of the changes, it grew the metal in 19 of the 24 that did (RPBE in 4, and rev-vdW-DF2 in 2 if every adsorbate crowds every other), and wrongly in 3 of the 11 that didn't. It was off by 78 K (16%; +58 K) in 18 lowest reported temperatures of growth, against 47 K for guessing, and by 267 K (50%; +255 K) in 8 of decomposition, or 126 K (24%; +37 K) with graphite, against 86 K. Temperatures outside 50 to 650 °C count as those ends, and without graphite 9 of the 15 precursors didn't decompose below 650 °C. Most of the processes that grew the metal burn the ligands of Ru, Rh or Ir, and none confirms the model's growth from a chloride, or of a silicide or an aluminide. The model also missed our pass mark on published processes for Co, Cu, Ni, Pt, W and four nitrides, with no silicide or aluminide among them. They were listed beforehand, but the model was then changed after runs on closely related cycles, and a few weren't calculated. In rev-vdW-DF2 it grew the metal in 13 of 15 that did (7 if every adsorbate crowds every other, and 4 in RPBE), though two of those were only a Cu precursor's own decomposition. The count stayed at 13 until more of nitrogen's steps were added, which made it 14, but that came after these results had been seen, so the gain is no test. It grew the metal in just 2 of 12 more that had been set aside as poorer tests. It grew a conducting nitride in 2 of 10 that did, and only from 450 °C. Of 28 that gave an oxide, another nitride or nothing, it wrongly grew the conductor in 11 (4 with that crowding), and nothing in 14. With O₂ or O₃ as the only co-reactant, all 12 processes of Co, Cu, Ni and W really gave oxides, but it gave the metal in 7. It was off by a mean 122 K (23% of the absolute temperature; +89 K with its sign) in 11 lowest reported temperatures of growth, most of all on the nitrides, against 79 K for guessing their median. In 11 temperatures of decomposition, many only bounds and none on Cu or Ni, it was off by 264 K (51%; +264 K), or 135 K (26%; +84 K) with graphite, against 66 K. Those figures count as 650 °C the 2 that didn't grow below that, and the 7 that didn't decompose (1 with graphite)."], "members": [{"member": "Ir(100)", "note": "With shared crowding, 125 K. The precursor's own deposition leaves 175 K of rev-vdW-DF2's window if its carbon can also become graphite with no barrier. At 250 °C rev-vdW-DF2 favours solid C after Ir(CH2CHCHCH2)Cp, by 0.91 eV an atom; and IrO2 after O3, by 0.47 eV an atom. The model keeps such atoms on top, for another dose to remove, so a real film may be less pure, or that solid. Its outcome depends on steps whose tops weren't found. The precursor's carbon has no sink in the model's main runs, so any that stays shuts the face, and limits the growth by assumption. A lack of deposition by the precursor alone, or a window's upper end, is therefore no sign that it's stable. In the other limit, if its carbon can also become graphite with no barrier, which may be too easy, the precursor alone first goes on depositing at 225 °C in rev-vdW-DF2. Only bare C atoms and chains become graphite, so any other fragments can jam the face, and delay that by over 100 K. IrO2 or IrO3 leaves as fast as its vapour pressure in the model allows at 325 to 650 °C in rev-vdW-DF2; 500 to 650 °C in r²SCAN+rVV10; 350 to 650 °C in optB88-vdW. That rate is an upper bound, and the pressure can be several powers of ten off, so any etching, onset or end of growth there is unsure. At 50 °C in optB88-vdW the cycles don't settle, but swing, and their mean is given. Such swings need the model's uniform layer, and may not be real. Up to 400 °C the film is etched as IrO3 in only some functionals (400 °C in rev-vdW-DF2; 50 to 400 °C in RPBE), so that may be their error. At 50 °C that gas's vapour pressure is about 1e-21 Pa in rev-vdW-DF2, 1e-30 Pa in r²SCAN+rVV10, 1e-22 Pa in optB88-vdW and 1e2 Pa in RPBE.", "rev-vdW-DF2": 300.0, "r²SCAN+rVV10": 275.0, "optB88-vdW": 300.0, "RPBE": 0.0}, {"member": "Ir(111)", "note": "With shared crowding, 0 K. At 350 °C rev-vdW-DF2 favours solid C after Ir(CH2CHCHCH2)Cp, by 1.20 eV an atom; and IrO2 after O3, by 0.95 eV an atom. The model keeps such atoms on top, for another dose to remove, so a real film may be less pure, or that solid. The precursor's carbon has no sink in the model's main runs, so any that stays shuts the face, and limits the growth by assumption. A lack of deposition by the precursor alone, or a window's upper end, is therefore no sign that it's stable. In the other limit, if its carbon can also become graphite with no barrier, which may be too easy, the precursor alone first goes on depositing at 475 °C in rev-vdW-DF2. Only bare C atoms and chains become graphite, so any other fragments can jam the face, and delay that by over 100 K. IrO2 or IrO3 leaves as fast as its vapour pressure in the model allows at 325 to 350 and 425 to 650 °C in rev-vdW-DF2; 500 to 650 °C in r²SCAN+rVV10; 325 to 650 °C in optB88-vdW. That rate is an upper bound, and the pressure can be several powers of ten off, so any etching, onset or end of growth there is unsure. Up to 400 °C the film is etched as IrO3 in only some functionals (50 to 400 °C in RPBE), so that may be their error. At 50 °C that gas's vapour pressure is about 1e-21 Pa in rev-vdW-DF2, 1e-30 Pa in r²SCAN+rVV10, 1e-22 Pa in optB88-vdW and 1e2 Pa in RPBE. Near or below the simulated amounts of O*, DFT's layers rebuild the face or react, so their saturation is unsure, and a real face may go on reacting.", "rev-vdW-DF2": 125.0, "r²SCAN+rVV10": 100.0, "optB88-vdW": 100.0, "RPBE": 0.0}, {"member": "Ir(211)", "note": "With shared crowding, 0 K. The precursor's own deposition leaves 100 K of rev-vdW-DF2's window if its carbon can also become graphite with no barrier. At 325 °C rev-vdW-DF2 favours solid C after Ir(CH2CHCHCH2)Cp, by 0.89 eV an atom; and IrO2 after O3, by 1.00 eV an atom. The model keeps such atoms on top, for another dose to remove, so a real film may be less pure, or that solid. In the model all sites are alike, and each fragment and top has the best place that was found, so on this face every site can act as the step's edge, and the terraces have no paths of their own. As the precursor lands, a ligand already lets go of much of its hold on the metal, so its binding includes that, and its first barriers aren't those of the whole molecule. Whether a search finds such a form is partly chance, and can make similar precursors' binding differ by over 2 eV. The precursor's carbon has no sink in the model's main runs, so any that stays shuts the face, and limits the growth by assumption. A lack of deposition by the precursor alone, or a window's upper end, is therefore no sign that it's stable. In the other limit, if its carbon can also become graphite with no barrier, which may be too easy, the precursor alone first goes on depositing at 375 °C in rev-vdW-DF2. Only bare C atoms and chains become graphite, so any other fragments can jam the face, and delay that by over 100 K. IrO2 or IrO3 leaves as fast as its vapour pressure in the model allows at 325 and 400 to 650 °C in rev-vdW-DF2; 500 to 650 °C in r²SCAN+rVV10; 325 to 650 °C in optB88-vdW; 75 °C in RPBE. That rate is an upper bound, and the pressure can be several powers of ten off, so any etching, onset or end of growth there is unsure. Up to 400 °C the film is etched as IrO3 in only some functionals (400 °C in rev-vdW-DF2; 50 to 400 °C in RPBE), so that may be their error. At 50 °C that gas's vapour pressure is about 1e-21 Pa in rev-vdW-DF2, 1e-30 Pa in r²SCAN+rVV10, 1e-22 Pa in optB88-vdW and 1e2 Pa in RPBE. In rev-vdW-DF2 at 50 to 100 and 150 to 475 °C the cycles leave over 1.5 units of adsorbed oxide on each nm². It's crowded by its footprint, a rough rule on which the growth can depend strongly. Near or below the simulated amounts of O*, DFT's layers rebuild the face or react, so their saturation is unsure, and a real face may go on reacting.", "rev-vdW-DF2": 125.0, "r²SCAN+rVV10": 100.0, "optB88-vdW": 225.0, "RPBE": 0.0}], "agreement": {"margin": 25.0, "all methods but RPBE": {"on_each_member's_sign": {"agree": 3, "disagree": 0}, "on_each_pair's_order": {"agree": 2, "disagree": 0, "too_close_to_tell": 1}}, "all methods": {"on_each_member's_sign": {"agree": 0, "disagree": 0, "too_close_to_tell": 3}, "on_each_pair's_order": {"agree": 0, "disagree": 0, "too_close_to_tell": 3}}, "r²SCAN+rVV10 against rev-vdW-DF2": {"on_each_member's_sign": {"agree": 3, "disagree": 0}, "on_each_pair's_order": {"agree": 2, "disagree": 0, "too_close_to_tell": 1}, "mean_difference": -25.0, "mean_absolute_difference_as_percent_of_the_mean_size": 13.6, "mean_absolute_difference_in_changes_between_members_as_percent_of_their_mean_size": 0.0}, "optB88-vdW against rev-vdW-DF2": {"on_each_member's_sign": {"agree": 3, "disagree": 0}, "on_each_pair's_order": {"agree": 2, "disagree": 0, "too_close_to_tell": 1}, "mean_difference": 25.0, "mean_absolute_difference_as_percent_of_the_mean_size": 22.7, "mean_absolute_difference_in_changes_between_members_as_percent_of_their_mean_size": 71.4}, "RPBE against rev-vdW-DF2": {"on_each_member's_sign": {"agree": 0, "disagree": 0, "too_close_to_tell": 3}, "on_each_pair's_order": {"agree": 0, "disagree": 0, "too_close_to_tell": 3}, "mean_difference": -183.0, "mean_absolute_difference_as_percent_of_the_mean_size": 100.0, "mean_absolute_difference_in_changes_between_members_as_percent_of_their_mean_size": 100.0}}}]}